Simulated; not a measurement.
{"formula": "AgCmSe2", "space_group": "P-42_1m", "property": "magnetic ground state among collinear orders", "method": {"name": "r²SCAN+rVV10", "program": "dft", "known_error": "On compounds of Ce, Yb and the actinides in our tests, it told rightly whether a magnet has a net moment or is an antiferromagnet in 29 of 41, and gave moments to 30 of 43 that have no magnetic order."}, "notes": ["The moments are spins alone, and a site's is that within a sphere whose radius is about 0.4 of its atom's shortest bond.", "The values with spin–orbit coupling rest on a further run, with no atom moved and the spins started along c. All the others leave it out.", "Nearly all the compounds of Cm from which the hull is built are copies of like elements' compounds, so a missing competing phase is likelier than usual.", "The gap in r²SCAN+rVV10 is typically 20 to 30% too narrow, by our tests."], "caution": "Some of these results are doubtful; see the notes after them.", "values": {"magnetic_order": "antiferromagnetic", "kind_of_order_is_decided_in_this_method": true, "net_moment_μB_per_formula_unit": 0.0, "site_moments_μB": {"Cm": [6.72, -6.72]}, "with_spin_orbit": {"sizes_of_spin_moments_μB": {"Cm": 6.56}}, "without_it_on_the_same_k_points": {"sizes_of_spin_moments_μB": {"Cm": 6.72}}, "list_of_orders": [{"order": "the ground state's order (spins opposed in all of the Cm–Cm pairs at 4.34 Å, half at 5.18 Å, half at 5.42 Å and all at 6.82 Å)", "energy_meV_per_magnetic_atom": -4.8}, {"order": "spins opposed in all of the Cm–Cm pairs at 4.34 Å, all at 5.18 Å, none at 5.42 Å and none at 6.82 Å", "energy_meV_per_magnetic_atom": -4.3}, {"order": "spins opposed in all of the Cm–Cm pairs at 4.34 Å, half at 5.18 Å, half at 5.42 Å and half at 6.82 Å", "energy_meV_per_magnetic_atom": -4.0}, {"order": "spins opposed in all of the Cm–Cm pairs at 4.34 Å, none at 5.18 Å, all at 5.42 Å and none at 6.82 Å", "energy_meV_per_magnetic_atom": -2.4}, {"order": "parallel spins", "energy_meV_per_magnetic_atom": 0}]}, "structure": {"cell": {"a": 6.823, "c": 4.339}, "sites": [["Ag", "2a", 0, 0, 0], ["Cm", "2c", 0, 0.5, 0.2161], ["Se", "4e", 0.2026, 0.7026, 0.7252]], "relaxed_in": "r²SCAN+rVV10", "starting_structure": "a guess, made by putting other elements into another crystal's structure, with its cell estimated from like compounds, by learned potentials and a fit to DFT's volumes"}, "ground_state": {"method": "r²SCAN+rVV10", "program": "dft", "energy_above_hull_meV_per_atom": 7}, "notes_on_the_results": {"notes": ["By their coarse meshes of k-points, the list's energies can be several meV off.", "Spins are opposed in all of the Cm–Cm pairs at 4.34 Å and in half at 5.18 Å. The spins form (111) layers 1.4 to 1.8 Å apart, two up and two down.", "This is the lowest state found from eight collinear starts. The list's distances and energies, per Cm, are from rougher runs with fewer k-points, on the structure relaxed from parallel spins. With the full k-points, and relaxed only where that promised a gain, this state lies 4.2 meV per Cm below parallel spins. Relaxing this order promised next to no gain, so its structure is the one to which the parallel start relaxed. The list leaves out further states, from −0.2 up."]}}